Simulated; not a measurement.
{"formula": "Sr2CuAtO6", "space_group": "I4/m", "property": "orbital make-up of the electronic states", "method": {"name": "r²SCAN+U (U = 3 eV on Cu), with Löwdin's projections of the states", "program": "our DFT code", "known_error": "In our tests on eleven compounds of Cr to Ni, VASP's U, which acts on other orbitals than our DFT code's, gave the d states 1 to 9 points more of the valence edge, in one made the lowest empty state another band's, and moved the d states' centre up by up to 0.4 eV and the anion's p down by up to 0.6 in the five where those were compared, while another choice of orbitals often changes a share by 10 to 60% of itself."}, "notes": ["Our DFT code projects the states on free atoms' orbitals, made orthogonal by Löwdin's method, and our own script averages over energy, so counts and shares are approximate.", "A shell's centre is the mean energy of the middle 80% of its filled states, over all its element's atoms, and its marks are the means around their 10% and 90% points. Its count includes its share of the bonds, so a formally empty shell has one too.", "What a shell has below the lowest energy that is counted, as in the 2s bands of N, O and F, is left out, so its count can be short.", "Energies are from the Fermi level, and states are counted down to −12 eV. A shell may have gaps between its marks, so its centre is a mean and needn't be a level. Weight in a distant band can pull a mark far out, and the centre too.", "The U lowers the filled states of the shell that it acts on and raises the empty ones, so these figures depend on its size.", "Densities of states are of both spins, and are converged to about 5%, except beside narrow peaks and in dips. Those at the Fermi level are averaged over about 0.1 eV, so beside a steep edge they take in its tail.", "The rest of the states lies in shells that aren't named, such as most elements' outer s, or in no orbital, as between the atoms. Most metals' empty p shells aren't projected on, so their neighbours' counts and shares take in part of that weight.", "The empty d shell of Sr is projected on for the shares, and not for the counts.", "The d shell of Sr is wide enough to take in part of the neighbours' states, so its weight at the Fermi level can be too high.", "These states are calculated without spin–orbit coupling, which would split At 6p.", "The remaining notes are on the crystal's structure and ground state.", "Nearly all the compounds of At from which the hull is built are copies of like elements' compounds, so a missing competing phase is likelier than usual.", "Spin–orbit coupling, left out unless a result names it, is strong in At. In our r²SCAN tests it raised four astatides' formation energies by 0.2 eV per At atom, lowered KAtF₄'s by as much, and narrowed the astatides' gaps by up to 0.9 eV.", "r²SCAN+U can choose the wrong magnetic order, or give one to a crystal that really has none."], "caution": "The crystal's structure or ground state is in some doubt; see the notes after the results.", "structure": {"cell": {"a": 5.599, "c": 8.6}, "sites": [["Sr", "4d", 0, 0.5, 0.25], ["Cu", "2a", 0, 0, 0], ["At", "2b", 0, 0, 0.5], ["O", "4e", 0, 0, 0.2599], ["O", "8h", 0.1903, 0.2977, 0]], "relaxed_in": "r²SCAN+U (U = 3 eV on Cu)", "starting_structure": "a guess, made by putting other elements into another crystal's structure, with its cell estimated from like compounds, by learned potentials and a fit to DFT's volumes"}, "values": {"filled_shells": {"Cu 3d": {"electrons_per_atom": 9.2, "centre_eV": -3.96, "lower_mark_eV": -5.7, "upper_mark_eV": -1.7}, "At 6p": {"electrons_per_atom": 1.8, "centre_eV": -6.66, "lower_mark_eV": -7.5, "upper_mark_eV": -3.8}, "O 2p": {"electrons_per_atom": 5.1, "centre_eV": -3.11, "lower_mark_eV": -6.2, "upper_mark_eV": -1.6}}, "states_at_the_fermi_level_per_eV_per_atom": 0.028, "mean_states_per_eV_per_atom_in_ranges_from_the_fermi_level": {"−1.5 to 0 eV": 0.17, "−0.3 to 0 eV": 0.059, "0 to 0.3 eV": 0.055, "0 to 1.5 eV": 0.12}, "shares_at_the_fermi_level_percent": {"O 2p": 72, "Cu 3d": 6, "Sr 4d": 1, "At 6p": 1, "the rest": 20}, "states_at_the_fermi_level_per_eV_per_atom_of_its_element": {"Sr 4d": 0.001, "Cu 3d": 0.018, "At 6p": 0.002, "O 2p": 0.034}}, "ground_state": {"method": "r²SCAN+U", "program": "our DFT code", "energy_above_hull_meV_per_atom": 7, "magnetic_order": "antiferromagnetic"}, "notes_on_the_results": {"notes": ["Within 1.5 eV of the Fermi level the density of states, per eV and atom and averaged over about 0.1 eV, is highest (0.63) at the lower end of that range. Within 1.5 eV of the Fermi level it is lowest (0.022) at −0.05 eV.", "The remaining notes are on the crystal's structure and ground state.", "The electrons with a U may settle in several states, and this is the lowest that a search found in this cell.", "The crystal comes out as a metal with its U, which suits insulators: a U favours moments, and an order of charges or orbitals that would open a gap can be missed."]}, "run_times": {"this_property": ["Our DFT code, r²SCAN+U single point with density of states, 2 runs (20 atoms, 196 k-points, 1,152-point k-mesh for the density of states, spin-polarised): 2.6 to 3.4 min each on 16 vCPUs (Intel Xeon).", "Of these, the runs added for the analysis of the shells (methods run: r²SCAN+U) used 54 vCPU-minutes.", "Of these, the runs added for the analysis of the Fermi level (methods run: r²SCAN+U) used 41 vCPU-minutes.", "A calculation may also rest on runs that weren't added for it."]}}